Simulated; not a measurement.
{"reaction": "Al(CH3)3 + SiF2 → Al(SiF2CH3)(CH3)2", "what": "Insertion in the gas: SiF2 inserts into the Al–CH3 bond.", "about": "One reaction of two uncharged molecules in the gas. The first is a precursor for atomic layer or chemical vapour deposition, a fragment of one or the product of its earlier exchanges, and the other a co-reactant, etchant, by-product or radical that it may meet. Such reactions run where doses overlap, and are only analogues of those on a surface. The reaction was listed by rule, so the same pair may react faster in another way, and its molecules may never have been made. Each is taken as a monomer, though some, such as BH3 and many of Al's, dimerise. Formulas show which atoms are joined, and no multiple bonds.", "method": {"program": "PySCF 2.15.1, in Gaussian basis sets with density fitting. Elements beyond Kr have scalar-relativistic core potentials, and lighter ones no relativity.", "search": "The learned potential OrbMol-v2 searched each molecule's shapes, conformers and spins. It sought the path from random guesses with the bonds half made, and by drawing the free molecules together, and followed each saddle down on both sides. Isomers of one complex are taken to interconvert freely.", "structures": "The lowest few forms of each molecule and the lowest path's saddles were relaxed in ωB97X-D3(BJ), in def2-TZVP with def2-SVP on C and H. So were that path's intermediates, and the reactants' complex and the deepest one where the potential binds them by over 34 kJ/mol, in one whole spin. That functional also gave the harmonic vibrations (by finite differences), the dipoles, the Mayer bond orders and the Hirshfeld charges, whose free atoms are spherical, spin-restricted Hartree–Fock ones.", "energies": "Single points on those structures in def2-TZVPD, with no counterpoise correction. ωB97M-V is the main method, and each molecule has the spin that is lowest in it. Open shells are unrestricted, and so is a singlet saddle, pair's complex or molecule with a partly filled d shell, where ωB97X-D3(BJ) finds that lower. Those states were tested for stability only in that functional, from which the others start. The d⁰ molecules of Cr, Ru and Os were tested too, unless a doubt says otherwise, but are taken as open shells only where all four functionals prefer that by 8 kJ/mol or more, since exact exchange favours it. Other singlet molecules are restricted and untested. r²SCAN has no exact exchange, and usually puts barriers too low. Spin–orbit coupling is left out, but for the levels of free O, OH and halogen atoms, which are from separate first-order PBE0 runs in our DFT code.", "CCSD(T)": "On restricted Hartree–Fock orbitals with a frozen core, in def2-TZVPP, plus MP2's change on going to def2-QZVPP. It isn't extrapolated to a complete basis. Transition metals' outer s and p shells, and the d shells of Ga to Br and In to I, are correlated in these valence bases with no counterpoise correction, which overbinds their saddles and complexes (by up to 26 kJ/mol, or 39%, in a few tests in MP2).", "thermal_terms": "Ideal gases at 1 bar, of rigid rotors with unscaled harmonic vibrations, each in one conformer. The entropy of modes under about 100 cm⁻¹ is damped by Grimme's formula. All the methods share these terms.", "rates": "Transition-state theory from the free reactants over each saddle, with Eckart's tunnelling. That is in series with their meeting, as hard spheres 5 Å across, and with the products' parting, by detailed balance with such a meeting (or for a single product, with its falling apart at kT/h). They're forward rates, in the limit of high pressure, with any complex in a steady state. An error of 10 kJ/mol changes one eightfold at 300 °C. The shared entropies' error can be tenfold too, and isn't in the spread."}, "known_errors": ["Against measurements on small molecules, ωB97M-V missed three of our five marks. Its reaction enthalpies are off by 7 kJ/mol on average (8%) in 27 cases with no transition metal, which passed, and by 20 (24%) in 14 with one, which missed. Its 16 rates of abstraction are off threefold on average, which passed. Its 12 other rates are off twentyfold, and their changes between like cases by 106%, which missed. The worst are its only two of transition metals: Ti(NMe2)4 with NH3 is ten million times too slow, for no known reason, and Fe(CO)4 with H2, which changes spin, 20,000 times too fast. Its 20 activation energies are off by 7 kJ/mol (42%), which missed. In that order CCSD(T), which lacks that Ti case, is off by 6%, 16%, elevenfold, eightfold and 21%. Four more cases have no calculated rate. Nearly all the rates are of silanes and germanes, and none is of Mo, W, Ru, Rh or Ir, nor of an exchange between centres, a silylation, an addition to an oxo or a transfer of O.", "In 47 random cases with a rate, most of them small, a separate search from other random starts gave one over ten times higher in 1 (2%), by 300,000 times, and over ten times lower in 2.", "DFT refines only the potential's lowest saddle for a stage, unless that fails. "], "molecules": {"Al(CH3)3": {"spin": "singlet", "reacting_bonds": ["Al–C 1.96 Å, order 1.05"], "dipole_D": 0.01, "symmetry_number": 6}, "SiF2": {"spin": "singlet", "dipole_D": 1.09, "symmetry_number": 2}, "Al(SiF2CH3)(CH3)2": {"spin": "singlet", "reacting_bonds": ["Al–Si 2.46 Å, order 0.87", "Si–C 1.86 Å, order 1.11"], "charges_e": ["Al +0.51", "Si +0.34"], "dipole_D": 2.72, "symmetry_number": 1}}, "the_parted_bond_in_the_product": "Al–C 3.74 Å, order 0.00", "reaction_enthalpy_at_298_K_kJ_mol": {"ωB97M-V": -116.0, "PW6B95-D3(BJ)": -132.2, "PBE0-D3(BJ)": -149.3, "r²SCAN-D4": -149.2, "CCSD(T)": -131.5, "range": "33.3 kJ/mol, 25% of their mean size", "signs": "agree"}, "of_which_zero_point_kJ_mol": 9.8, "reaction_entropy_at_298_K_J_mol_K": -142.7, "ωB97M-V_reaction_free_energy_at_1_bar_kJ_mol": {"100 °C": -62.3, "200 °C": -47.4, "300 °C": -32.6, "400 °C": -18.0}, "paths": [{"whole_spin": "singlet", "tries": 64, "path": "The lowest found. A lower one may exist.", "stages": [{"no_saddle_in_DFT": "On the potential the free reactants can fall together into the product with no barrier. ωB97X-D3(BJ) single points at 23 places on that approach, from +2 to -164 kJ/mol over those molecules in their lowest spins, rise by 4 kJ/mol, so there may be a barrier of up to about that, but a search from their top found no saddle of this reaction."}]}], "rates": {"no_saddle": "The methods enter only by the reaction's free energy, so their agreement says nothing of the rate's error.", "°C": [100, 200, 300, 400], "log10_rate_constant_cm3_per_molecule_and_s": {"hard spheres": [-9.4, -9.4, -9.3, -9.3]}, "ωB97M-V_log10_chance_per_collision": [0.0, 0.0, 0.0, 0.0], "ωB97M-V_limited_at_300_°C_by": "the reactants' meeting, so this is only a ceiling, and the need to line up can make the real rate far lower"}, "doubts": ["A single product has to lose its energy in collisions, so at a reactor's low pressure the rate can be far lower, or the product may fall apart in another way.", "Some of these results are doubtful; see the notes after them."], "notes_on_the_results": {"doubts": ["A stage of the singlet path has no saddle in DFT, and its rate takes that stage to be no bottleneck."]}, "run_times": ["search over shapes, conformers and spins, with the learned potential OrbMol-v2, 3 runs (3 to 16 atoms): 10 to 30 s each on 4 vCPUs (AMD EPYC).", "ωB97X-D3(BJ) relaxations and vibrations, and single points in four functionals, in PySCF, 2 runs (3 to 13 atoms): 40 to 320 s each on 4 vCPUs (AMD EPYC).", "ωB97X-D3(BJ) relaxations and vibrations, and single points in four functionals, in PySCF (16 atoms): 501 s on 8 vCPUs (AMD EPYC).", "search for a reaction's path, with the learned potential OrbMol-v2 (16 atoms): 409 s on 16 vCPUs (AMD EPYC).", "ωB97X-D3(BJ) single points along a path, and a saddle search from its top, in PySCF (16 atoms): 1,698 s on 8 vCPUs (Intel Xeon).", "CCSD(T) in a triple-zeta basis, and MP2 in that and a quadruple-zeta one, in PySCF (13 atoms): 398 s on 8 vCPUs (AMD EPYC).", "CCSD(T) in a triple-zeta basis, and MP2 in that and a quadruple-zeta one, in PySCF (3 atoms): 43 s on 4 vCPUs (AMD EPYC).", "CCSD(T) in a triple-zeta basis, and MP2 in that and a quadruple-zeta one, in PySCF (16 atoms): 1,179 s on 16 vCPUs (AMD EPYC)."]}